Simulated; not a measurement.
{"formula": "K6RaBr8", "space_group": "Fm-3m", "property": "effective masses", "method": {"name": "r²SCAN+rVV10 without spin–orbit coupling or phonons, as the bare bands' conductivity masses, averaged over each edge's carriers at 300 K", "program": "The DFT code and BoltzTraP2 26.3.1"}, "notes": ["The distance to the next band is the least at one k-point, among the states within 0.1 eV of the edge.", "Spin–orbit coupling on its heavy atoms can change the masses markedly.", "Coordinates of k are in the reciprocal axes of the conventional cell.", "The remaining notes are on the crystal's structure and ground state.", "Nearly all the compounds of Ra from which the hull is built are copies of like elements' compounds, so a missing competing phase is likelier than usual.", "The gap of a halide in r²SCAN+rVV10 is typically 25 to 35% too narrow, by our tests.", "With spin–orbit coupling a gap in r²SCAN+rVV10 is usually too narrow, so it needn't be nearer the real one than the gap without."], "caution": "Some of these results are doubtful; see the notes after them.", "values": {"electron_mass_mₑ": 0.39, "electron_density_of_states_mass_mₑ": 0.39, "effective_density_of_conduction_states_at_300_K_per_cm3": 6e+18, "conduction_bottom_at": "Γ", "distance_to_the_next_conduction_band_eV": 0.78, "hole_mass_mₑ": 6.7, "hole_density_of_states_mass_mₑ": 19, "effective_density_of_valence_states_at_300_K_per_cm3": 2.1e+21, "valence_top_at": "near k = (0.41, 0.41, 0.07)", "distance_to_the_next_valence_band_eV": 0.0}, "structure": {"cell": {"a": 13.184}, "sites": [["K", "24d", 0, 0.25, 0.25], ["Ra", "4a", 0, 0, 0], ["Br", "8c", 0.25, 0.25, 0.25], ["Br", "24e", 0.2471, 0, 0]], "relaxed_in": "r²SCAN+rVV10", "starting_structure": "a guess, made by putting other elements into another crystal's structure, with its cell estimated from like compounds, by learned potentials and a fit to DFT's volumes"}, "ground_state": {"method": "r²SCAN+rVV10", "program": "dft", "energy_above_hull_meV_per_atom": 52, "magnetic_order": "none"}, "notes_on_the_results": {"notes": ["The valence band comes within 0.02 eV of its top at Γ too."], "on_the_method": {"known_error": "We have no test on bands as narrow as its holes', whose masses depend strongly on the functional, and whose real carriers often hop as small polarons, while in our tests the electrons' masses of 12 semiconductors were 8% off HSE06's."}}, "run_times": {"this_property": ["r²SCAN+rVV10 single point with band energies, 3 runs (15 atoms, 16 k-points): from 40 s (bands at 1 k-point) to 50 s (bands at 10 k-points) on 4 vCPUs (Intel Xeon), summing to 2.2 min.", "r²SCAN+rVV10 single point with band energies, 4 runs (15 atoms, 16 k-points): from 40 s (bands at 65 k-points) to 1.8 min (bands at 320 k-points) on 16 vCPUs (Intel Xeon), summing to 4.7 min.", "BoltzTraP2, band interpolation and Boltzmann transport (15 atoms, 16 bands, 144 irreducible k-points): 7 s on 4 vCPUs (AMD EPYC).", "Together these used 85 vCPU-minutes."]}}